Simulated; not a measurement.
{"series": "Diffusion of Ir along the Σ5 (310)[001] symmetric tilt boundary of metals", "what_changes": "the host", "about": "These values are gathered from the members' own records, and the series may have further members that aren't given here. A pair of members is compared in the methods that have both. The methods disagree on it if two put it in opposite orders, each by more than any stated margin, and it's otherwise too close to tell if one is within that margin. Signs are counted likewise. A percentage is null where the mean size is within the margin. Agreement between methods doesn't show that they're right.", "quantities": [{"quantity": "activation energy in the easiest direction, in eV", "methods_and_checks": ["r²SCAN forms and saddles in the DFT code, from a learned potential's search, with the other methods as single points on those structures, scaled to their own lattices. They're at 0 K, with one defect in a small periodic cell. Each activation energy counts from the lowest state in its own cell, so a boundary that binds the mover can have a higher one than the crystal and still carry more. H, B, C, N and O were made to travel only as interstitials. This sort missed its lab check, of activation energies in metals. Differences between guests in one metal were off by 0.41 eV, or 148% of their measured size. Differences between metals' self-diffusion were off by 0.50 eV, or 54% of their measured size. Most guests' measurements are of the triple product, which includes segregation, and were compared with the route's top over the guest in the perfect crystal. The median of three of our higher-energy boundaries stood for a polycrystal. Each was taken in its easiest direction, though a real polycrystal needs the harder ones too."], "members": [{"member": "Cu (fcc)", "r²SCAN": 1.3, "PBEsol": 1.33, "RPBE": 0.98}, {"member": "Mo (bcc)", "r²SCAN": 2.36, "PBEsol": 2.27, "RPBE": 2.17}, {"member": "Rh (fcc)", "r²SCAN": 1.54, "PBEsol": 1.62, "RPBE": 1.36}], "agreement": {"margin": 0.05, "all methods": {"on_each_member's_sign": {"agree": 3, "disagree": 0}, "on_each_pair's_order": {"agree": 3, "disagree": 0}}, "PBEsol against r²SCAN": {"on_each_member's_sign": {"agree": 3, "disagree": 0}, "on_each_pair's_order": {"agree": 3, "disagree": 0}, "mean_difference": 0.00667, "mean_absolute_difference_as_percent_of_the_mean_size": 3.8, "mean_absolute_difference_in_changes_between_members_as_percent_of_their_mean_size": 16.0}, "RPBE against r²SCAN": {"on_each_member's_sign": {"agree": 3, "disagree": 0}, "on_each_pair's_order": {"agree": 3, "disagree": 0}, "mean_difference": -0.23, "mean_absolute_difference_as_percent_of_the_mean_size": 13.3, "mean_absolute_difference_in_changes_between_members_as_percent_of_their_mean_size": 13.2}}}, {"quantity": "segregation energy of the lowest state, in eV (negative where it's bound)", "methods_and_checks": ["r²SCAN forms and saddles in the DFT code, from a learned potential's search, with the other methods as single points on those structures, scaled to their own lattices. They're at 0 K, with one defect in a small periodic cell. Each activation energy counts from the lowest state in its own cell, so a boundary that binds the mover can have a higher one than the crystal and still carry more. H, B, C, N and O were made to travel only as interstitials. This sort missed its lab check, of activation energies in metals. Differences between guests in one metal were off by 0.41 eV, or 148% of their measured size. Differences between metals' self-diffusion were off by 0.50 eV, or 54% of their measured size. Most guests' measurements are of the triple product, which includes segregation, and were compared with the route's top over the guest in the perfect crystal. The median of three of our higher-energy boundaries stood for a polycrystal. Each was taken in its easiest direction, though a real polycrystal needs the harder ones too."], "members": [{"member": "Cu (fcc)", "r²SCAN": -0.17, "PBEsol": -0.18, "RPBE": 0.01}, {"member": "Mo (bcc)", "r²SCAN": -0.85, "PBEsol": -0.83, "RPBE": -0.81}, {"member": "Rh (fcc)", "r²SCAN": -0.05, "PBEsol": -0.05, "RPBE": -0.04}], "agreement": {"margin": 0.05, "all methods": {"on_each_member's_sign": {"agree": 1, "disagree": 0, "too_close_to_tell": 2}, "on_each_pair's_order": {"agree": 2, "disagree": 0, "too_close_to_tell": 1}}, "PBEsol against r²SCAN": {"on_each_member's_sign": {"agree": 2, "disagree": 0, "too_close_to_tell": 1}, "on_each_pair's_order": {"agree": 3, "disagree": 0}, "mean_difference": 0.00333, "mean_absolute_difference_as_percent_of_the_mean_size": 2.8, "mean_absolute_difference_in_changes_between_members_as_percent_of_their_mean_size": 3.8}, "RPBE against r²SCAN": {"on_each_member's_sign": {"agree": 1, "disagree": 0, "too_close_to_tell": 2}, "on_each_pair's_order": {"agree": 2, "disagree": 0, "too_close_to_tell": 1}, "mean_difference": 0.0767, "mean_absolute_difference_as_percent_of_the_mean_size": 21.5, "mean_absolute_difference_in_changes_between_members_as_percent_of_their_mean_size": 21.2}}}, {"quantity": "activation energy in the easiest direction less the perfect crystal's, in eV", "methods_and_checks": ["r²SCAN forms and saddles in the DFT code, from a learned potential's search, with the other methods as single points on those structures, scaled to their own lattices. They're at 0 K, with one defect in a small periodic cell. Each activation energy counts from the lowest state in its own cell, so a boundary that binds the mover can have a higher one than the crystal and still carry more. H, B, C, N and O were made to travel only as interstitials. This sort missed its lab check, of activation energies in metals. Differences between guests in one metal were off by 0.41 eV, or 148% of their measured size. Differences between metals' self-diffusion were off by 0.50 eV, or 54% of their measured size. Most guests' measurements are of the triple product, which includes segregation, and were compared with the route's top over the guest in the perfect crystal. The median of three of our higher-energy boundaries stood for a polycrystal. Each was taken in its easiest direction, though a real polycrystal needs the harder ones too."], "members": [{"member": "Cu (fcc)", "r²SCAN": -1.33, "PBEsol": -1.4, "RPBE": -1.38}, {"member": "Mo (bcc)", "r²SCAN": -1.42, "PBEsol": -1.34, "RPBE": -1.18}, {"member": "Rh (fcc)", "r²SCAN": -2.53, "PBEsol": -2.82, "RPBE": -2.42}], "agreement": {"margin": 0.05, "all methods": {"on_each_member's_sign": {"agree": 3, "disagree": 0}, "on_each_pair's_order": {"agree": 2, "disagree": 1}}, "PBEsol against r²SCAN": {"on_each_member's_sign": {"agree": 3, "disagree": 0}, "on_each_pair's_order": {"agree": 2, "disagree": 1}, "mean_difference": -0.0933, "mean_absolute_difference_as_percent_of_the_mean_size": 8.3, "mean_absolute_difference_in_changes_between_members_as_percent_of_their_mean_size": 30.8}, "RPBE against r²SCAN": {"on_each_member's_sign": {"agree": 3, "disagree": 0}, "on_each_pair's_order": {"agree": 2, "disagree": 1}, "mean_difference": 0.1, "mean_absolute_difference_as_percent_of_the_mean_size": 7.6, "mean_absolute_difference_in_changes_between_members_as_percent_of_their_mean_size": 24.2}}}, {"quantity": "activation energy of that mover's dilute flux in the easiest direction less the perfect crystal's, in eV (with the segregation energy counted)", "methods_and_checks": ["r²SCAN forms and saddles in the DFT code, from a learned potential's search, with the other methods as single points on those structures, scaled to their own lattices. They're at 0 K, with one defect in a small periodic cell. Each activation energy counts from the lowest state in its own cell, so a boundary that binds the mover can have a higher one than the crystal and still carry more. H, B, C, N and O were made to travel only as interstitials. This sort missed its lab check, of activation energies in metals. Differences between guests in one metal were off by 0.41 eV, or 148% of their measured size. Differences between metals' self-diffusion were off by 0.50 eV, or 54% of their measured size. Most guests' measurements are of the triple product, which includes segregation, and were compared with the route's top over the guest in the perfect crystal. The median of three of our higher-energy boundaries stood for a polycrystal. Each was taken in its easiest direction, though a real polycrystal needs the harder ones too."], "members": [{"member": "Cu (fcc)", "r²SCAN": -1.5, "PBEsol": -1.58, "RPBE": -1.37}, {"member": "Mo (bcc)", "r²SCAN": -2.27, "PBEsol": -2.17, "RPBE": -2.0}, {"member": "Rh (fcc)", "r²SCAN": -2.57, "PBEsol": -2.87, "RPBE": -2.46}], "agreement": {"margin": 0.05, "all methods": {"on_each_member's_sign": {"agree": 3, "disagree": 0}, "on_each_pair's_order": {"agree": 3, "disagree": 0}}, "PBEsol against r²SCAN": {"on_each_member's_sign": {"agree": 3, "disagree": 0}, "on_each_pair's_order": {"agree": 3, "disagree": 0}, "mean_difference": -0.0933, "mean_absolute_difference_as_percent_of_the_mean_size": 7.6, "mean_absolute_difference_in_changes_between_members_as_percent_of_their_mean_size": 37.4}, "RPBE against r²SCAN": {"on_each_member's_sign": {"agree": 3, "disagree": 0}, "on_each_pair's_order": {"agree": 3, "disagree": 0}, "mean_difference": 0.17, "mean_absolute_difference_as_percent_of_the_mean_size": 8.0, "mean_absolute_difference_in_changes_between_members_as_percent_of_their_mean_size": 15.0}}}]}